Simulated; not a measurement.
{"reaction": "SiCl(CH3)3 + HCOOH → SiCl(CH3)2(OCHO) + CH4", "what": "Protolysis in the gas: the HCOO of HCOOH takes the place of CH3 on Si, and that leaves with its H.", "about": "One reaction of two uncharged molecules in the gas. The first is a precursor for atomic layer or chemical vapour deposition, a fragment of one or the product of its earlier exchanges, and the other a co-reactant, etchant, by-product or radical that it may meet. Such reactions run where doses overlap, and are only analogues of those on a surface. The reaction was listed by rule, so the same pair may react faster in another way, and its molecules may never have been made. Each is taken as a monomer, though some, such as BH3 and many of Al's, dimerise. Formulas show which atoms are joined, and no multiple bonds.", "method": {"program": "PySCF 2.15.1, in Gaussian basis sets with density fitting. Elements beyond Kr have scalar-relativistic core potentials, and lighter ones no relativity.", "search": "The learned potential OrbMol-v2 searched each molecule's shapes, conformers and spins. It sought the path from random guesses with the bonds half made, and by drawing the free molecules together, and followed each saddle down on both sides. Isomers of one complex are taken to interconvert freely.", "structures": "The lowest few forms of each molecule and the lowest path's saddles were relaxed in ωB97X-D3(BJ), in def2-TZVP with def2-SVP on C and H. So were that path's intermediates, and the reactants' complex and the deepest one where the potential binds them by over 34 kJ/mol, in one whole spin. That functional also gave the harmonic vibrations (by finite differences), the dipoles, the Mayer bond orders and the Hirshfeld charges, whose free atoms are spherical, spin-restricted Hartree–Fock ones.", "energies": "Single points on those structures in def2-TZVPD, with no counterpoise correction. ωB97M-V is the main method, and each molecule has the spin that is lowest in it. Open shells are unrestricted, and so is a singlet saddle, pair's complex or molecule with a partly filled d shell, where ωB97X-D3(BJ) finds that lower. Those states were tested for stability only in that functional, from which the others start. The d⁰ molecules of Cr, Ru and Os were tested too, unless a doubt says otherwise, but are taken as open shells only where all four functionals prefer that by 8 kJ/mol or more, since exact exchange favours it. Other singlet molecules are restricted and untested. r²SCAN has no exact exchange, and usually puts barriers too low. Spin–orbit coupling is left out, but for the levels of free O, OH and halogen atoms, which are from separate first-order PBE0 runs in our DFT code.", "CCSD(T)": "On restricted Hartree–Fock orbitals with a frozen core, in def2-TZVPP, plus MP2's change on going to def2-QZVPP. It isn't extrapolated to a complete basis. Transition metals' outer s and p shells, and the d shells of Ga to Br and In to I, are correlated in these valence bases with no counterpoise correction, which overbinds their saddles and complexes (by up to 26 kJ/mol, or 39%, in a few tests in MP2).", "thermal_terms": "Ideal gases at 1 bar, of rigid rotors with unscaled harmonic vibrations, each in one conformer. The entropy of modes under about 100 cm⁻¹ is damped by Grimme's formula. All the methods share these terms.", "rates": "Transition-state theory from the free reactants over each saddle, with Eckart's tunnelling. That is in series with their meeting, as hard spheres 5 Å across, and with the products' parting, by detailed balance with such a meeting (or for a single product, with its falling apart at kT/h). They're forward rates, in the limit of high pressure, with any complex in a steady state. An error of 10 kJ/mol changes one eightfold at 300 °C. The shared entropies' error can be tenfold too, and isn't in the spread."}, "known_errors": ["Against measurements on small molecules, ωB97M-V missed three of our five marks. Its reaction enthalpies are off by 7 kJ/mol on average (8%) in 27 cases with no transition metal, which passed, and by 20 (24%) in 14 with one, which missed. Its 16 rates of abstraction are off threefold on average, which passed. Its 12 other rates are off twentyfold, and their changes between like cases by 106%, which missed. The worst are its only two of transition metals: Ti(NMe2)4 with NH3 is ten million times too slow, for no known reason, and Fe(CO)4 with H2, which changes spin, 20,000 times too fast. Its 20 activation energies are off by 7 kJ/mol (42%), which missed. In that order CCSD(T), which lacks that Ti case, is off by 6%, 16%, elevenfold, eightfold and 21%. Four more cases have no calculated rate. Nearly all the rates are of silanes and germanes, and none is of Mo, W, Ru, Rh or Ir, nor of an exchange between centres, a silylation, an addition to an oxo or a transfer of O.", "In 47 random cases with a rate, most of them small, a separate search from other random starts gave one over ten times higher in 1 (2%), by 300,000 times, and over ten times lower in 2.", "DFT refines only the potential's lowest saddle for a stage, unless that fails. "], "molecules": {"SiCl(CH3)3": {"spin": "singlet", "reacting_bonds": ["Si–C 1.86 Å, order 1.15"], "charges_e": ["Si +0.39"], "dipole_D": 2.32, "symmetry_number": 3}, "HCOOH": {"spin": "singlet", "reacting_bonds": ["H–O 0.97 Å, order 0.95"], "dipole_D": 1.52, "symmetry_number": 1}, "SiCl(CH3)2(OCHO)": {"spin": "singlet", "reacting_bonds": ["Si–O 1.70 Å, order 0.97; summed over that group's 2 donor atoms, 1.03"], "charges_e": ["Si +0.44"], "dipole_D": 0.45, "symmetry_number": 1}, "CH4": {"spin": "singlet", "reacting_bonds": ["H–C 1.10 Å, order 1.00"], "dipole_D": 0.0, "symmetry_number": 12}}, "reaction_enthalpy_at_298_K_kJ_mol": {"ωB97M-V": -98.3, "PW6B95-D3(BJ)": -99.6, "PBE0-D3(BJ)": -90.1, "r²SCAN-D4": -99.5, "CCSD(T)": -99.4, "range": "9.5 kJ/mol, 10% of their mean size", "signs": "agree"}, "of_which_zero_point_kJ_mol": -3.2, "reaction_entropy_at_298_K_J_mol_K": -21.8, "ωB97M-V_reaction_free_energy_at_1_bar_kJ_mol": {"100 °C": -89.9, "200 °C": -87.2, "300 °C": -84.4, "400 °C": -81.6}, "paths": [{"whole_spin": "singlet", "tries": 128, "path": "The lowest found. A lower one may exist.", "stages": [{"saddle_between": "the reactants' complex and the products' complex, by descents on the potential, whose saddle is like this one", "imaginary_mode_cm-1": "1143i", "enthalpy_over_the_free_reactants_at_298_K_kJ_mol": {"ωB97M-V": 147.8, "PW6B95-D3(BJ)": 146.0, "PBE0-D3(BJ)": 140.7, "r²SCAN-D4": 132.2, "CCSD(T)": 157.9, "range": "25.7 kJ/mol, 18% of their mean size", "signs": "agree"}, "of_which_zero_point_kJ_mol": -2.1, "entropy_at_298_K_J_mol_K": -180.9, "parting": ["Si–C 2.10 Å, order 0.69", "H–O 1.33 Å, order 0.37"], "forming": ["Si–O 1.98 Å, order 0.60; summed over that group's 2 donor atoms, 0.63", "H–C 1.32 Å, order 0.47"], "charge_on_the_first_reactants_atoms_e": 0.04, "structure_Å": "C 0.00 0.00 0.00; H 0.86 0.48 0.49; H -0.71 0.77 -0.32; H 0.34 -0.51 -0.92; Si -0.85 -1.26 1.08; C -0.18 -2.99 1.33; H 0.72 -3.04 1.95; H -0.96 -3.64 1.76; H 0.05 -3.39 0.33; C -2.50 -0.51 2.13; H -2.54 0.12 3.03; H -3.44 -1.04 1.96; H -2.39 0.22 1.32; Cl -2.31 -1.88 -0.42; O 0.23 -0.60 2.61; C -0.06 -1.09 3.74; H 0.65 -0.90 4.58; O -1.10 -1.74 3.96; H -1.79 -1.33 2.89"}]}], "rates": {"°C": [100, 200, 300, 400], "log10_rate_constant_cm3_per_molecule_and_s": {"ωB97M-V": [-36.2, -31.8, -28.9, -26.8], "PW6B95-D3(BJ)": [-35.9, -31.6, -28.7, -26.7], "PBE0-D3(BJ)": [-35.2, -31.0, -28.2, -26.3], "r²SCAN-D4": [-34.0, -30.1, -27.5, -25.6], "CCSD(T)": [-37.6, -32.9, -29.8, -27.6], "range": [3.6, 2.8, 2.3, 2.0]}, "ωB97M-V_log10_chance_per_collision": [-26.8, -22.4, -19.6, -17.5], "ωB97M-V_limited_at_300_°C_by": "a saddle", "ωB97M-V_tunnelling_factor_at_the_highest_saddle": [2.6, 1.8, 1.4, 1.3]}, "run_times": ["search over shapes, conformers and spins, with the learned potential OrbMol-v2, 4 runs (5 to 14 atoms): 9 to 65 s each on 4 vCPUs (AMD EPYC, Intel Xeon).", "ωB97X-D3(BJ) relaxations and vibrations, and single points in four functionals, in PySCF, 2 runs (14 atoms): 279 to 722 s each on 8 vCPUs (Intel Xeon).", "ωB97X-D3(BJ) relaxations and vibrations, and single points in four functionals, in PySCF, 2 runs (5 atoms): 15 to 63 s each on 4 vCPUs (AMD EPYC).", "search for a reaction's path, with the learned potential OrbMol-v2, 2 runs (19 atoms): 579 to 737 s each on 16 vCPUs (AMD EPYC).", "ωB97X-D3(BJ) saddle search and vibrations, and single points in four functionals, in PySCF (19 atoms): 1,272 s on 8 vCPUs (Intel Xeon).", "CCSD(T) in a triple-zeta basis, and MP2 in that and a quadruple-zeta one, in PySCF (19 atoms): 2,712 s on 32 vCPUs (Intel Xeon).", "CCSD(T) in a triple-zeta basis, and MP2 in that and a quadruple-zeta one, in PySCF, 2 runs (14 atoms): 504 to 1,118 s each on 16 vCPUs (AMD EPYC).", "CCSD(T) in a triple-zeta basis, and MP2 in that and a quadruple-zeta one, in PySCF, 2 runs (5 atoms): 7 to 26 s each on 4 vCPUs (AMD EPYC)."]}